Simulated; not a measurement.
{"capacitor": "A film of polar (Pca2₁) Hf₀.₅Zr₀.₅O₂ (001), 8 cation planes thick, at the polar bulk's lattice, between Ag(111) electrodes, polarised upwards, with one O moved from the film's outermost layer into the electrode at the bottom face", "model": "It's a periodic stack at 0 K, which starts as one domain with abrupt, coherent interfaces, though the search may move their outermost anions. One slab of the electrode joins the film's top to the next image's bottom, which shorts the capacitor. The cell's area is 79.2 Å², each plane has 6 of the film's cations, and the electrodes are strained onto it. The alloy is one ordered arrangement, with the same composition in every layer, so its gap can differ from a random alloy's. Unless a change is named, the film starts stoichiometric, with each face ending in half of a plane of O, one for each outermost cation. Polarisation is counted from the cubic fluorite's, with every O kept between its two planes of cations.", "method": "Plane-wave PAW DFT in VASP 6.6.1 at 520 eV, with 2 irreducible k-points, Gaussian smearing of 0.15 eV and no spin. For each face the learned potential PET-MAD proposed structures, from a basin-hopping search of the registry and the outermost atoms' places, at one orientation of the electrode. Where it found several low ones, they were ranked by three DFT steps each, in a film of 6 cation planes whose middle was held as in the bulk. The whole stack's atoms and its third cell vector were then relaxed in r²SCAN+rVV10, with PET-MAD proposing the steps. Every other method is a single point on that structure. In that relaxed stack PET-MAD tried 18 anions to take and 24 places for the atom. After three DFT steps its best starts had 0.00 eV, 0.00 eV and 0.08 eV (where the defect left its sort of site) over the one that was relaxed in r²SCAN+rVV10, as a neutral cell. The defect repeats every 79 Å² (1.3×10¹⁴ cm⁻²), with its nearest image 5.2 Å away. A defect can trade electrons with the electrodes, and a charged one is then a sheet of charge, which can cost more than a dilute one would. No atom enters or leaves the cell. Where atoms took each other's sites, the defect is given where it ended. The emptied site is carried with the cation planes beside it. The bands' shifts are those of the electrostatic potential at the cations. A barrier is the distance from the Fermi level to the film's band edge, extrapolated to its outermost cations along the straight line of the electrostatic potential at its middle's atoms, whose slope is the field. In a polar (001) fluorite that line is fitted with a tail from each face, which falls to 31% a plane, so its field is the one that the middle would have without the faces' distortions. r²SCAN+rVV10's edges are those of a crystal that repeats the film's middle, on a Γ-centred mesh and without spin–orbit coupling. A layer's offset is null where it lacks a fifth or more of the bulk's anions. The outermost layer has the O on both sides of the outermost cations.", "known_errors": "Against measurements of which electrode takes more oxygen from Hf₀.₅Zr₀.₅O₂, three of four pairs are in the right order, which just misses our mark. TiN rightly comes before RuO₂, Mo and Pt, but W wrongly comes after Pt, by 0.3 eV (9%). Faces of nearly the same energy can have very different barriers, and the search can miss a lower one. Between HfO₂, Hf₀.₅Zr₀.₅O₂ and ZrO₂ on one electrode, beyond the usual shift between those films, 30% of the barriers differed by over 0.25 eV (14% of their mean), and the worst by 2.5 eV, which can reverse the change on switching. So such a difference may come from the face that was found, and not from the film or electrode.", "numerical_checks": "The relaxation took 4 DFT points, and left a largest force of 0.022 eV/Å. A single point with spin ended with no moment over 0.05 µB.", "the_film's_bulk": {"lattice": "stress-free", "atoms_in_its_cell": 12, "that_cell's_r²SCAN+rVV10_edges_A": [5.245, 5.035, 5.057], "angles_deg": [90.0, 90.0, 90.0], "gaps_eV": {"r²SCAN+rVV10": 4.59, "PBEsol": 4.03, "LDA": 3.97, "RPBE": 4.14, "TASK": 5.33, "HSE06": 5.75}, "the_polar_phase's_r²SCAN+rVV10_polarisation_across_the_film_uC_per_cm2": 54.7, "its_PBEsol_optical_permittivity": 5.22}, "the_electrodes": {"crystal": "fcc Ag", "face": "Ag(111)", "r²SCAN+rVV10_bulk_a_b_c_A": [4.084, 4.084, 4.084], "principal_strains_to_fit_the_film_percent": [4.9, 4.6], "atomic_planes": 5, "atoms_in_its_first_plane": {"Ag": 10}}, "energy_to_make_it_eV": {"r²SCAN+rVV10": 3.25, "PBEsol": 3.08, "LDA": 2.83, "RPBE": 3.81, "the_methods_agree_in_sign": "yes", "PBEsol_on_a_finer_k-mesh": 2.99}, "without_the_defect": {"outcome": "It stays polar, with 110% of the bulk's polarisation across its middle.", "r²SCAN+rVV10_barriers_at_the_bottom_and_top_eV": {"for_electrons": [1.72, 2.29], "for_holes": [2.9, 2.32]}, "r²SCAN+rVV10_upward_field_MV_per_cm": 3.3}, "r²SCAN+rVV10_surroundings": {"the_emptied_site": {"height_above_the_bottom_cation_plane_A": -1.76, "its_nearest_atoms_before_A": "Zr 1.90; Ag 2.29; Ag 2.34; Ag 2.45", "and_after_A": "Ag 1.77; Zr 1.81; Ag 1.95; Ag 2.29"}, "the_moved_or_added_atom": {"height_above_the_bottom_cation_plane_A": -4.02, "its_nearest_atoms_A": "Ag 2.26; Ag 2.26; Ag 2.28; Ag 2.29; Ag 2.33; Ag 2.36", "Bader_charge_e": -1.03, "depth_past_the_electrode's_first_plane_of_metal_A": 0.97}, "electrons_that_the_electrode's_own_atoms_gain_at_the_bottom_and_top_by_Bader": [0.03, 0.01], "cation_planes_from_the_bottom": {"height_A": [0.0, 2.48, 5.01, 7.54, 10.06, 12.57, 15.06, 17.41], "cations'_offset_above_their_layer's_anions_A": [null, 0.31, 0.32, 0.32, 0.33, 0.33, 0.36, null], "that_offset_in_the_bulk_A": [0.29, 0.29, 0.29, 0.29, 0.29, 0.29, 0.29, 0.29], "states_at_the_Fermi_level_per_eV_and_cation": [0.038, 0.0022, 0.00018, 1.7e-05, 4.8e-05, 0.00054, 0.0048, 0.094], "cations'_mean_Bader_charge_e": [2.54, 2.66, 2.67, 2.67, 2.67, 2.67, 2.67, 2.49], "that_offset_without_the_defect_A": [null, 0.31, 0.32, 0.32, 0.32, 0.33, 0.36, null], "the_defect's_shift_of_the_bands_against_the_Fermi_level_eV": [-0.22, -0.06, -0.02, 0.0, 0.01, 0.02, 0.01, -0.01]}}, "r²SCAN+rVV10_structure": {"formula": "O96Hf24Zr24Ag50", "cell_A": [[5.245, 0.0, 0.0], [0.005, 15.105, 0.0], [2.48, 7.252, 32.247]], "only_these_atoms_are_printed": "those within 4.5 Å of the defect", "the_emptied_site_x_y_z_A": [2.74, 2.75, -1.76], "atoms_x_y_z_A": "Ag 2.87 14.99 -7.50; Ag 4.68 11.78 -5.42; Ag 2.03 4.45 -5.34; Ag 1.87 13.39 -5.33; Ag 4.77 15.10 -5.30; Ag 2.00 1.58 -5.29; Ag 4.68 2.95 -5.24; O 2.92 14.96 -4.02; Ag 3.83 13.05 -3.21; Ag 1.25 6.12 -3.17; Ag 1.12 11.84 -3.05; Ag 3.59 4.46 -3.02; Ag 1.16 2.97 -2.88; Ag 1.01 0.27 -2.83; Ag 3.73 1.65 -2.72; O 0.19 4.81 -1.67; O 1.00 13.65 -1.29; O 3.62 13.89 -1.19; Hf 5.06 14.77 -0.11; Zr 2.40 2.43 -0.01; Hf 5.06 5.15 0.15; O 3.25 6.02 0.48; O 0.69 1.54 0.53; O 3.36 0.90 0.65; O 3.95 3.55 1.01; O 1.34 3.97 1.05"}, "run_times": ["r²SCAN+rVV10 relaxation of the film's bulk crystal in VASP (12 atoms): 974 s on 32 vCPUs (AMD EPYC).", "r²SCAN+rVV10, PBEsol, LDA, RPBE, TASK band edges of the film's bulk crystal in VASP (12 atoms): 110 s on 32 vCPUs (AMD EPYC).", "HSE06 band edges of the film's bulk crystal in VASP (12 atoms): 2,856 s on 32 vCPUs (AMD EPYC).", "r²SCAN+rVV10 Berry phases and PBEsol optical permittivity of the film's bulk crystal in VASP (12 atoms): 1,084 s on 32 vCPUs (AMD EPYC).", "r²SCAN+rVV10 relaxation of an electrode's bulk crystal in VASP (4 atoms): 285 s on 16 vCPUs (AMD EPYC).", "search for an interface's structure with the learned potential PET-MAD, 2 runs (122 atoms): 624 to 800 s each on 32 vCPUs (AMD EPYC, Intel Xeon).", "first relaxation of a capacitor with the learned potential PET-MAD, 8 runs (158 to 194 atoms): 16 to 30 s each on 8 vCPUs (AMD EPYC).", "r²SCAN+rVV10 relaxation of a capacitor in VASP, with steps from PET-MAD, 12 runs (158 to 194 atoms): 1,909 to 4,959 s each on 32 vCPUs (AMD EPYC, Intel Xeon).", "search for a defect's site with the learned potential PET-MAD (194 atoms): 361 s on 32 vCPUs (AMD EPYC).", "r²SCAN+rVV10 single point of a capacitor in VASP, with Bader charges by critic2, 2 runs (194 atoms): 1,379 to 2,030 s each on 32 vCPUs (AMD EPYC, Intel Xeon).", "PBEsol, LDA, RPBE single points of a capacitor in VASP, 2 runs (194 atoms): 1,422 to 1,876 s each on 32 vCPUs (AMD EPYC, Intel Xeon).", "PBEsol single point of a capacitor in VASP, 2 runs (194 atoms): 1,744 to 1,831 s each on 32 vCPUs (AMD EPYC, Intel Xeon).", "r²SCAN+rVV10 single point of a capacitor with spin in VASP, 2 runs (194 atoms): 4,405 to 4,730 s each on 32 vCPUs (AMD EPYC).", "TASK single point of a capacitor in VASP (194 atoms): 2,516 s on 32 vCPUs (Intel Xeon).", "r²SCAN+rVV10 band edges and Berry phase of a crystal that repeats the film's middle in VASP (12 atoms): 136 s on 32 vCPUs (AMD EPYC)."]}